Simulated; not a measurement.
{"formula": "LuRhF7", "space_group": "P2_1", "property": "a calculation that gave no result", "of": {"calculation": "magnetocrystalline anisotropy", "settings": {"functional": "r2SCAN", "self-consistent": false}}, "method": {"name": "magnetocrystalline anisotropy, for the crystal as relaxed in r²SCAN", "program": "dft"}, "notes": ["The remaining notes are on the crystal's structure and ground state.", "r²SCAN can choose the wrong magnetic order, or give one to a crystal that really has none."], "caution": "The crystal's structure or ground state is in some doubt; see the notes after the results.", "structure": {"cell": {"a": 5.711, "b": 5.474, "c": 7.99, "beta": 101.89}, "sites": [["Lu", "2a", 0.1565, 0, 0.1885], ["Rh", "2a", 0.3125, 0.9929, 0.7244], ["F", "2a", 0.0295, 0.1817, 0.7084], ["F", "2a", 0.0396, 0.2985, 0.0175], ["F", "2a", 0.1261, 0.6909, 0.7115], ["F", "2a", 0.26, 0.9952, 0.4827], ["F", "2a", 0.3768, 0.9956, 0.9667], ["F", "2a", 0.4092, 0.3031, 0.2715], ["F", "2a", 0.4865, 0.7835, 0.2657]], "relaxed_in": "r²SCAN", "starting_structure": "a guess, made by putting other elements into another crystal's structure, and relaxing or resizing it with learned potentials"}, "ground_state": {"method": "r²SCAN", "program": "dft", "energy_above_hull_meV_per_atom": 0, "magnetic_order": "ferromagnetic", "kind_of_order_is_decided_in_this_method": false}, "notes_on_the_results": {"notes": ["The anisotropy is not settled, since second variation couldn't be solved, and self-consistent runs alone aren't made for an order of so low a symmetry. The finest k-mesh has 75 points, with a smearing of 0.05 eV.", "The remaining notes are on the crystal's structure and ground state.", "The magnetic order is undecided, since the lowest states are too close to rank with confidence.", "The gap depends on the order: in r²SCAN and on the same k-points, another state, with opposed spins and no net moment, has a gap that is 0.09 eV wider.", "Without a U, the gap in r²SCAN of a compound with moments on an open d shell can be several times too narrow.", "The ground state leaves out spin–orbit coupling, which is strong on Rh, and can change or remove the moments, and with them the order and any gap."]}, "run_times": {"this_calculation": ["r²SCAN single point with force-theorem magnetic anisotropy, stopped by an error (18 atoms, 75 k-points, spin-polarised): 1.7 min on 16 vCPUs (Intel Xeon).", "r²SCAN single point (18 atoms, 75 k-points, spin-polarised): 51 s on 16 vCPUs (Intel Xeon).", "pymatgen, Ewald sums of magnetic dipoles: 1 s on 4 vCPUs (AMD EPYC).", "Together these used 41 vCPU-minutes."]}}